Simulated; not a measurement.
{"formula": "Ti6PdGe2", "space_group": "P-62m", "property": "plasma frequency and Fermi velocity", "method": {"name": "r²SCAN", "program": "The DFT code and BoltzTraP2 26.3.1", "known_error": "In our tests on 28 metals, its plasma frequencies missed the measured ones by 13% in the median and were mostly too high, most of all in the magnets Fe and FeSn, at 1.7 and 2.6 times the measured."}, "notes": ["BoltzTraP2 interpolated the bands from 861 irreducible k-points. The sums over the Fermi surface are at 300 K, without spin–orbit coupling. The plasma frequency is Drude's, unscreened. All electrons are taken to have one mean free path λ, which isn't calculated. Correlations that make electrons heavier are left out.", "These are the figures of the magnetic order that is given, and can change much with that order.", "The remaining notes are on the crystal's structure and ground state.", "r²SCAN can give a metal moments that are too large, or that the real one lacks, and can choose the wrong order."], "values": {"plasma_frequency_eV": 1.62, "rms_fermi_velocity_1e5_m_per_s": 1.74, "resistivity_times_mean_free_path_1e-16_ohm_m2": 35.8, "lowest_plasma_frequency_eV": 1.27, "highest_plasma_frequency_eV": 2.16, "resistivity_times_mean_free_path_along_best_axis_1e-16_ohm_m2": 21.4, "resistivity_times_mean_free_path_along_worst_axis_1e-16_ohm_m2": 54.0}, "structure": {"cell": {"a": 7.191, "c": 3.306}, "sites": [["Ti", "3f", 0.4082, 0, 0], ["Ti", "3g", 0.7321, 0, 0.5], ["Pd", "1a", 0, 0, 0], ["Ge", "2d", "1/3", "2/3", 0.5]], "relaxed_in": "r²SCAN", "starting_structure": "a guess, made by putting other elements into a structure that a learned potential had relaxed, and scaling its cell"}, "ground_state": {"method": "r²SCAN", "program": "dft", "energy_above_hull_meV_per_atom": 69, "magnetic_order": "antiferromagnetic"}, "notes_on_the_results": {"notes": ["The plasma frequency is 1.27 eV in the ab plane and 2.16 along c, with a root mean square of 1.62. On their own k-mesh, these sums have 0.55 states per eV and atom at the Fermi level.", "The resistivity times λ is 54.0 × 10⁻¹⁶ Ω m² in the ab plane and 21.4 along c, with a harmonic mean of 35.8."]}, "run_times": {"this_property": ["r²SCAN single point with band energies, 8 runs (18 atoms, 512 k-points, spin-polarised): from 92 s (bands at 48 k-points) to 3.8 min (bands at 430 k-points) on 16 vCPUs (AMD EPYC), summing to 24 min.", "BoltzTraP2, band interpolation and Boltzmann transport, 4 runs (18 atoms, 22 bands): from 6 s (48 irreducible k-points) to 8 s (861 irreducible k-points) on 4 vCPUs (AMD EPYC), summing to 27 s.", "Together these used 6.4 vCPU-hours."]}}